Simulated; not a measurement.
{"formula": "Hf3Si", "space_group": "Pm-3m", "property": "plasma frequency and Fermi velocity", "method": {"name": "r²SCAN", "program": "The DFT code and BoltzTraP2 26.3.1", "known_error": "In our tests on 28 metals, its plasma frequencies missed the measured ones by 13% in the median and were mostly too high, most of all in the magnets Fe and FeSn, at 1.7 and 2.6 times the measured."}, "notes": ["BoltzTraP2 interpolated the bands from 240 irreducible k-points. The sums over the Fermi surface are at 300 K, without spin–orbit coupling. The plasma frequency is Drude's, unscreened. All electrons are taken to have one mean free path λ, which isn't calculated. Correlations that make electrons heavier are left out."], "caution": "The crystal's structure or ground state is in some doubt; see the notes after the results.", "values": {"plasma_frequency_eV": 4.33, "rms_fermi_velocity_1e5_m_per_s": 4.91, "resistivity_times_mean_free_path_1e-16_ohm_m2": 13.1}, "structure": {"cell": {"a": 4.253}, "sites": [["Hf", "3c", 0, 0.5, 0.5], ["Si", "1a", 0, 0, 0]], "relaxed_in": "r²SCAN", "starting_structure": "a guess, made by putting other elements into a known structure and scaling its cell"}, "ground_state": {"method": "r²SCAN", "program": "dft", "energy_above_hull_meV_per_atom": 307, "magnetic_order": "none"}, "notes_on_the_results": {"notes": ["On their own k-mesh, these sums have 0.57 states per eV and atom at the Fermi level.", "The remaining notes are on the crystal's structure and ground state.", "Another structure of this formula, one built by analogy with a form of Hf₃Ge, in space group P4_2/n, lies 268 meV per atom below the crystal."]}, "run_times": {"this_property": ["r²SCAN single point with band energies, 5 runs (4 atoms, 9×9×9 k-mesh): from 10 s (bands at 56 k-points) to 16 s (bands at 320 k-points) on 4 vCPUs (AMD EPYC), summing to 65 s.", "BoltzTraP2, band interpolation and Boltzmann transport, 3 runs (4 atoms): from 6 s (3 bands, 56 irreducible k-points) to 7 s (4 bands, 110 irreducible k-points) on 4 vCPUs (Intel Xeon), summing to 19 s.", "Together these used 5.6 vCPU-minutes."]}}